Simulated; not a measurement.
{"material": "Pnma BiCuS₂(001) on I4/mmm Nd₂O₂Te(103)", "family": "junctions of semiconductors and insulators", "design": {"substrate": "Nd2O2Te", "film": "BiCuS2", "fit": 1}, "method": "One abrupt interface between two stoichiometric slabs in vacuum, at 0 K, with the film strained to the substrate. Indices are on the axes of each space group's standard setting. Each crystal was relaxed beforehand in r²SCAN+rVV10 in VASP. The learned potential PET-MAD ranked its faces and endings, and with D3 chose the arrangement, and but for magnetic metals and some other magnets set the film's thinning and inner displacements and each slab's far face, which DFT holds as they are. r²SCAN+rVV10 in our DFT code (PAW, 480 eV, dipole correction) relaxed up to 6 Å on each side of the interface, and the same atoms of each slab alone, for up to three pairs of endings. The values are those of the pair with the highest work of separation less the cost of its two cuts, which is the potential's less what the bare slabs gain in DFT. Band edges are those of the unstrained bulk crystals in HSE06, plus any spin–orbit shift, lined up by the atoms' potentials in each slab's middle, and followed to the interface along any field there. The spin–orbit shifts of BiCuS₂ are HSE06's own, on that build. They're how far the whole zone's edges move, against the mean potential, when the coupling is turned on. The spin–orbit shifts of Nd₂O₂Te are from r²SCAN in VASP.", "check_against_measurements": {"summary": "The valence offsets were compared with published measurements on 103 pairs, whatever face was measured, and the conduction offsets on 40, many of them derived from measured gaps. They were 0.91 and 0.93 eV off (root mean square). Half of the valence offsets were within 0.38 eV, but 19 missed by over 1 eV, and the worst by 3.9 eV. Sorted afterwards, those with a face that is said to be made neutral by a partly filled plane, or with a warning of a field, did no better than predicting no change, and those with a gap of over 6 eV were about 1.2 eV off. The work and the dipole are unchecked. About a fifth of the library was added after this comparison: most of its magnets, ordered alloys and semimetals, every crystal of over 24 atoms, and those with Pr, Nd or a noble gas.", "properties": {"valence offset": {"bar": "missed, with a mean error in a change of 0.92 eV, against a bar of 0.35 and 1.76 for predicting no change", "least_change_taken_as_resolved": "0.95 eV"}, "conduction offset": {"bar": "missed, with a mean error in a change of 0.70 eV, against a bar of 0.35 and 1.42 for predicting no change", "least_change_taken_as_resolved": "0.95 eV"}}}, "known_limit": "Our DFT code often warns that a k-mesh, which is shifted off Γ, lacks the crystal's symmetry. For 107 bulk crystals with that warning, the HSE06 gaps were within 0.1 eV of VASP's. Its effect on the slabs is untested.", "warnings": ["The 4f electrons of Nd are held in the core, as for a trivalent atom, by pslibrary's PAW files with an added f projector that was set by agreement with VASP.", "In real Nd₂O₂Te, 4f levels can lie inside this gap, which may then be narrower, and neither code has them.", "Nothing tests how far the two crystals would react in time, or whether this interface could be grown. Other faces, endings or oxygen contents can give very different values."], "caution": "Some of these results are doubtful; see the notes after them.", "substrate": {"formula": "Nd2O2Te", "space_group": "I4/mmm", "lattice_lengths_A": [4.046, 4.046, 12.863], "face": "(103)", "cells_in_the_ending": 1, "outer_planes_before_relaxing": "O, Nd₂Te at 0.7 Å, O at 1.5 Å, O at 2.9 Å", "on_the_relaxed_bare_face": "each element's outermost atom lies at a depth of 0.0 Å for O, 0.7 Å for Te and 0.7 Å for Nd", "hse06_gap_eV": 2.17, "r2scan_rvv10_gap_without_spin_orbit_coupling_eV": 1.97, "spin_orbit_coupling_included": true, "bare_ionisation_energy_eV": 4.51, "bare_electron_affinity_eV": 2.34}, "film": {"formula": "BiCuS2", "space_group": "Pnma", "lattice_lengths_A": [6.179, 3.892, 14.384], "face": "(001)", "cells_in_the_ending": 1, "outer_planes_before_relaxing": "CuS, S at 1.2 Å, Bi at 1.7 Å", "on_the_relaxed_bare_face": "each element's outermost atom lies at a depth of 0.0 Å for S, 0.7 Å for Cu and 1.7 Å for Bi", "note": "The lattice lengths are the unstrained crystal's, and the bare levels the strained film's.", "hse06_gap_eV": 1.08, "r2scan_rvv10_gap_without_spin_orbit_coupling_eV": 0.73, "spin_orbit_coupling_included": true, "bare_ionisation_energy_eV": 5.98, "bare_electron_affinity_eV": 4.9}, "fit": "3 cells of BiCuS₂(001) on 2 of Nd₂O₂Te(103), with [010] along [010], in 71.5 Å² and 166 atoms; the film is strained by +4.0% and −4.6% in the plane and −0.4% along its normal", "values": {"valence_offset_eV": -0.8, "conduction_offset_eV": -1.89, "work_of_separation_J_per_m2": 0.62, "shortest_distance_across_A": 2.06, "interface_dipole_eV": 0.68, "alignment": "staggered (type II), with the lower conduction edge in BiCuS₂ and the higher valence edge in Nd₂O₂Te"}, "standard_errors": {}, "definitions": {"valence_offset_eV": "The film's valence edge less the substrate's.", "conduction_offset_eV": "The film's conduction edge less the substrate's.", "work_of_separation_J_per_m2": "The energy to part the interface into two relaxed slabs, with the film still strained.", "shortest_distance_across_A": "The shortest distance between an atom of the substrate and one of the film.", "interface_dipole_eV": "How far joining raises the film's levels against the substrate's, from where a common vacuum level puts them."}, "search": ["the learned potential PET-MAD, with D3's dispersion, relaxed 32 placings, and has a work of separation of 0.73 J/m² for this one", "Nd₂O₂Te ends, before relaxing and in one cell of its face, in O, Nd₂Te at 0.7 Å, O at 1.5 Å, O at 2.9 Å", "BiCuS₂ ends, before relaxing and in one cell of its face, in CuS, S at 1.2 Å, Bi at 1.7 Å", "the potential has no spin, and was given La in place of Nd"], "other_endings": [], "bonding": "shortest distance across 2.06 Å (Cu–O, the film's atom first); contacts within 1.17 times their covalent radii and 0.7 Å of both atoms' shortest: Cu–O 1.4 per nm² at 2.06 Å, Cu–Te 1.4 per nm² at 2.64 Å, S–Nd 5.6 per nm² at 3.07–3.46 Å, Cu–Nd 1.4 per nm² at 3.66 Å", "structure": {"cell_A": [[4.046, 0.0, 0.0], [0.0, 17.685, 0.0], [0.0, 0.0, 61.44]], "symbols": "O Nd Te Nd O O Nd Te Nd O O Nd Te Nd O O Nd Te Nd O O Nd Te Nd O O Nd Te Nd O O Nd Te Nd O O Nd Te Nd O O Nd Te Nd O O Nd Te Nd O O Nd Te Nd O O Nd Te Nd O O Nd Te Nd O O Nd Te Nd O S Cu S Bi Bi S Cu S S Cu S Bi Bi S Cu S S Cu S Bi Bi S Cu S S Cu S Bi Bi S Cu S S Cu S Bi Bi S Cu S S Cu S Bi Bi S Cu S S Cu S Bi Bi S Cu S S Cu S Bi Bi S Cu S S Cu S Bi Bi S Cu S S Cu S Bi Bi S Cu S S Cu S Bi Bi S Cu S S Cu S Bi Bi S Cu S", "substrate_atoms": 70, "positions_from_the_learned_potential_A": [[2.02, 3.98, 6.7], [2.02, 1.73, 7.42], [2.02, 7.79, 7.4], [4.04, 4.87, 7.43], [4.05, 2.64, 8.18], [2.02, 1.3, 9.69], [4.04, 7.85, 10.32], [2.02, 5.02, 10.39], [4.05, 2.17, 10.54], [2.02, 8.75, 11.18], [0.0, 7.38, 12.7], [0.0, 5.14, 13.37], [2.02, 2.26, 13.43], [2.02, 8.23, 13.5], [2.02, 5.99, 14.17], [0.0, 4.6, 15.64], [0.0, 2.37, 16.31], [0.0, 8.33, 16.37], [2.02, 5.45, 16.44], [2.02, 3.21, 17.11], [0.0, 1.83, 18.58], [2.02, 8.43, 19.25], [0.0, 5.55, 19.32], [2.02, 2.67, 19.38], [2.02, 0.44, 20.05], [2.03, 7.93, 21.57], [2.02, 5.64, 22.24], [4.04, 2.81, 22.26], [0.0, 8.79, 22.44], [0.0, 6.53, 23.05], [2.02, 5.15, 24.52], [2.02, 2.93, 25.35], [4.04, 0.09, 25.16], [0.0, 6.01, 25.38], [0.0, 3.76, 25.85], [0.0, 12.83, 6.7], [4.04, 10.57, 7.42], [4.04, 16.63, 7.4], [2.02, 13.71, 7.43], [2.02, 11.48, 8.18], [0.0, 10.15, 9.69], [2.02, 16.69, 10.32], [0.0, 13.86, 10.39], [2.02, 11.01, 10.54], [0.0, 17.59, 11.18], [2.02, 16.22, 12.7], [2.02, 13.99, 13.37], [0.0, 11.11, 13.43], [4.05, 17.07, 13.5], [0.0, 14.83, 14.17], [2.02, 13.44, 15.64], [2.02, 11.21, 16.31], [2.02, 17.17, 16.37], [4.05, 14.29, 16.44], [0.0, 12.06, 17.11], [2.02, 10.67, 18.58], [0.0, 17.27, 19.25], [2.02, 14.4, 19.32], [4.05, 11.52, 19.38], [0.0, 9.28, 20.05], [0.0, 16.73, 21.54], [4.04, 14.5, 22.29], [2.02, 11.63, 22.45], [2.02, 17.66, 22.39], [2.02, 15.39, 23.07], [0.0, 14.08, 24.65], [4.04, 11.9, 25.5], [2.02, 8.79, 25.4], [2.02, 15.08, 25.41], [2.02, 12.84, 26.1], [2.03, 1.93, 54.74], [2.03, 15.83, 54.03], [0.0, 16.68, 53.56], [0.01, 1.5, 53.07], [2.02, 16.01, 51.06], [2.02, 0.83, 50.6], [4.04, 1.39, 49.56], [4.04, 15.45, 49.45], [4.04, 0.71, 47.38], [0.0, 16.13, 47.26], [2.02, 15.52, 46.25], [2.02, 1.23, 45.72], [4.04, 16.26, 43.94], [0.0, 1.97, 43.42], [2.02, 1.36, 42.4], [2.02, 16.79, 42.28], [2.02, 2.05, 40.23], [2.02, 16.1, 40.11], [4.04, 16.71, 39.09], [0.0, 1.53, 38.56], [2.02, 15.97, 36.78], [2.02, 0.79, 36.26], [4.04, 1.39, 35.24], [4.04, 15.45, 35.12], [4.04, 0.71, 33.06], [0.0, 16.13, 32.94], [2.02, 15.52, 31.95], [2.02, 1.27, 31.45], [0.0, 16.25, 29.67], [4.04, 2.14, 28.81], [2.02, 1.27, 28.5], [2.02, 16.78, 28.01], [2.03, 7.82, 54.74], [2.03, 4.04, 54.03], [0.0, 4.89, 53.56], [0.01, 7.39, 53.07], [2.02, 4.22, 51.06], [2.02, 6.73, 50.6], [4.04, 7.29, 49.56], [4.04, 3.66, 49.45], [4.04, 6.6, 47.38], [0.0, 4.34, 47.26], [2.02, 3.73, 46.25], [2.02, 7.12, 45.72], [4.04, 4.47, 43.94], [0.0, 7.87, 43.42], [2.02, 7.26, 42.4], [2.02, 5.0, 42.28], [2.02, 7.95, 40.23], [2.02, 4.31, 40.11], [4.04, 4.92, 39.09], [0.0, 7.42, 38.56], [2.02, 4.18, 36.78], [2.02, 6.68, 36.26], [4.04, 7.29, 35.24], [4.04, 3.66, 35.12], [4.04, 6.6, 33.06], [0.0, 4.34, 32.94], [2.02, 3.79, 31.87], [2.01, 7.1, 31.4], [4.04, 4.6, 29.54], [4.04, 7.88, 29.05], [2.02, 7.59, 27.77], [2.02, 5.25, 27.89], [2.03, 13.72, 54.74], [2.03, 9.93, 54.03], [0.0, 10.79, 53.56], [0.01, 13.29, 53.07], [2.02, 10.12, 51.06], [2.02, 12.62, 50.6], [4.04, 13.18, 49.56], [4.04, 9.55, 49.45], [4.04, 12.5, 47.38], [0.0, 10.24, 47.26], [2.02, 9.62, 46.25], [2.02, 13.02, 45.72], [4.04, 10.37, 43.94], [0.0, 13.76, 43.42], [2.02, 13.15, 42.4], [2.02, 10.89, 42.28], [2.02, 13.84, 40.23], [2.02, 10.2, 40.11], [4.04, 10.82, 39.09], [0.0, 13.32, 38.56], [2.02, 10.08, 36.78], [2.02, 12.58, 36.26], [4.04, 13.18, 35.24], [4.04, 9.55, 35.12], [4.04, 12.5, 33.06], [0.0, 10.24, 32.94], [2.02, 9.57, 32.05], [2.02, 13.03, 31.4], [0.0, 10.3, 29.88], [0.0, 13.8, 28.93], [2.02, 13.04, 28.23], [2.03, 10.79, 28.26]], "relaxed_positions_A": [[2.02, 3.98, 6.7], [2.02, 1.73, 7.42], [2.02, 7.79, 7.4], [4.04, 4.87, 7.43], [4.05, 2.64, 8.18], [2.02, 1.3, 9.69], [4.04, 7.85, 10.32], [2.02, 5.02, 10.39], [4.05, 2.17, 10.54], [2.02, 8.75, 11.18], [0.0, 7.38, 12.7], [0.0, 5.14, 13.37], [2.02, 2.26, 13.43], [2.02, 8.23, 13.5], [2.02, 5.99, 14.17], [0.0, 4.6, 15.64], [0.0, 2.37, 16.31], [0.0, 8.33, 16.37], [2.02, 5.45, 16.44], [2.02, 3.21, 17.11], [0.0, 1.83, 18.58], [2.02, 8.43, 19.25], [0.0, 5.55, 19.32], [2.02, 2.67, 19.38], [2.02, 0.44, 20.05], [2.02, 7.91, 21.52], [2.02, 5.65, 22.15], [4.05, 2.8, 22.22], [-0.0, 8.72, 22.36], [-0.0, 6.48, 22.95], [2.02, 5.12, 24.4], [2.02, 2.93, 25.15], [4.05, 0.08, 25.07], [-0.0, 5.94, 25.21], [-0.0, 3.72, 25.79], [0.0, 12.83, 6.7], [4.04, 10.57, 7.42], [4.04, 16.63, 7.4], [2.02, 13.71, 7.43], [2.02, 11.48, 8.18], [0.0, 10.15, 9.69], [2.02, 16.69, 10.32], [0.0, 13.86, 10.39], [2.02, 11.01, 10.54], [0.0, 17.59, 11.18], [2.02, 16.22, 12.7], [2.02, 13.99, 13.37], [0.0, 11.11, 13.43], [4.05, 17.07, 13.5], [0.0, 14.83, 14.17], [2.02, 13.44, 15.64], [2.02, 11.21, 16.31], [2.02, 17.17, 16.37], [4.05, 14.29, 16.44], [0.0, 12.06, 17.11], [2.02, 10.67, 18.58], [0.0, 17.27, 19.25], [2.02, 14.4, 19.32], [4.05, 11.52, 19.38], [0.0, 9.28, 20.05], [-0.0, 16.73, 21.5], [4.05, 14.53, 22.21], [2.02, 11.62, 22.45], [2.02, 17.63, 22.32], [2.02, 15.36, 22.97], [-0.0, 14.08, 24.55], [4.05, 11.93, 25.31], [2.02, 8.74, 25.29], [2.02, 15.05, 25.25], [2.02, 12.83, 26.02], [2.03, 1.88, 54.67], [2.03, 15.78, 53.97], [0.0, 16.63, 53.5], [0.01, 1.45, 53.01], [2.02, 15.96, 51.0], [2.02, 0.78, 50.53], [4.04, 1.35, 49.5], [4.04, 15.4, 49.38], [4.04, 0.66, 47.32], [0.0, 16.08, 47.2], [2.02, 15.47, 46.18], [2.02, 1.18, 45.66], [4.04, 16.22, 43.88], [0.0, 1.92, 43.36], [2.02, 1.32, 42.34], [2.02, 16.74, 42.22], [2.02, 2.0, 40.16], [2.02, 16.05, 40.04], [4.04, 16.66, 39.02], [0.0, 1.48, 38.5], [2.02, 15.92, 36.72], [2.02, 0.74, 36.19], [4.04, 1.35, 35.17], [4.04, 15.4, 35.06], [4.04, 0.66, 32.99], [0.0, 16.08, 32.87], [2.02, 15.47, 31.86], [2.02, 1.22, 31.35], [-0.0, 16.17, 29.55], [4.04, 2.0, 28.8], [2.02, 1.14, 28.34], [2.02, 16.63, 27.88], [2.03, 7.78, 54.67], [2.03, 3.99, 53.97], [0.0, 4.84, 53.5], [0.01, 7.34, 53.01], [2.02, 4.17, 51.0], [2.02, 6.68, 50.53], [4.04, 7.24, 49.5], [4.04, 3.61, 49.38], [4.04, 6.55, 47.32], [0.0, 4.29, 47.2], [2.02, 3.68, 46.18], [2.02, 7.08, 45.66], [4.04, 4.43, 43.88], [0.0, 7.82, 43.36], [2.02, 7.21, 42.34], [2.02, 4.95, 42.22], [2.02, 7.9, 40.16], [2.02, 4.26, 40.04], [4.04, 4.87, 39.02], [0.0, 7.37, 38.5], [2.02, 4.13, 36.72], [2.02, 6.63, 36.19], [4.04, 7.24, 35.17], [4.04, 3.61, 35.06], [4.04, 6.55, 32.99], [0.0, 4.29, 32.87], [2.02, 3.71, 31.81], [2.02, 7.07, 31.32], [4.04, 4.5, 29.43], [4.04, 7.79, 29.01], [2.02, 7.49, 27.62], [2.02, 5.16, 27.8], [2.03, 13.67, 54.67], [2.03, 9.88, 53.97], [0.0, 10.74, 53.5], [0.01, 13.24, 53.01], [2.02, 10.07, 51.0], [2.02, 12.57, 50.53], [4.04, 13.14, 49.5], [4.04, 9.5, 49.38], [4.04, 12.45, 47.32], [0.0, 10.19, 47.2], [2.02, 9.58, 46.18], [2.02, 12.97, 45.66], [4.04, 10.32, 43.88], [0.0, 13.71, 43.36], [2.02, 13.11, 42.34], [2.02, 10.85, 42.22], [2.02, 13.79, 40.16], [2.02, 10.16, 40.04], [4.04, 10.77, 39.02], [0.0, 13.27, 38.5], [2.02, 10.03, 36.72], [2.02, 12.53, 36.19], [4.04, 13.14, 35.17], [4.04, 9.5, 35.06], [4.04, 12.45, 32.99], [0.0, 10.19, 32.87], [2.02, 9.52, 31.99], [2.02, 12.99, 31.32], [-0.0, 10.23, 29.77], [-0.0, 13.69, 28.92], [2.02, 12.98, 28.07], [2.02, 10.72, 28.16]], "largest_force_eV_per_A": 0.071}, "notes_on_the_results": {"warnings": ["The comparison with measurements had no search of the whole zone, and took every spin–orbit shift from r²SCAN, so it doesn't test how the edges of BiCuS₂ are found here."]}, "run_times": ["structure search with the learned potential PET-MAD and D3 (166 atoms): 284 s on 16 vCPUs (AMD EPYC).", "r²SCAN+rVV10 potentials and edges of a bulk crystal in our DFT code, 2 runs (5 to 16 atoms): 9 s each on 16 vCPUs (AMD EPYC, Intel Xeon).", "HSE06 band edges of a bulk crystal in our DFT code (5 atoms): 28 s on 16 vCPUs (AMD EPYC).", "HSE06 band edges of a bulk crystal in our DFT code (16 atoms): 8 s on 60 vCPUs (AMD EPYC).", "r²SCAN+rVV10 relaxation of a slab in our DFT code, 3 runs (70 to 166 atoms): 196 to 3,056 s each on 16 vCPUs (Intel Xeon).", "r²SCAN+rVV10 single point of a slab in our DFT code, 3 runs (70 to 166 atoms): 74 to 696 s each on 16 vCPUs (AMD EPYC, Intel Xeon).", "HSE06 band edges of Nd₂O₂Te, at listed points and over the zone, in our DFT code (5 atoms): 29 s on 16 vCPUs (Intel Xeon).", "HSE06 band edges of BiCuS₂, at listed points and over the zone, in our DFT code (16 atoms): 25 s on 16 vCPUs (AMD EPYC).", "HSE06 band edges of BiCuS₂ over the zone, without and with spin–orbit coupling, each started from r²SCAN, in our DFT code (16 atoms): 782 s on 16 vCPUs (Intel Xeon)."]}